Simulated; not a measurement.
{"formula": "CmH2Cl", "space_group": "P-3m1", "property": "orbital make-up of the electronic states", "method": {"name": "r²SCAN+rVV10, with Löwdin's projections of the states", "program": "our DFT code", "known_error": "In our tests on 61 crystals, our DFT code and VASP agreed within 0.05 eV on a centre and 1 point on a share nine times in ten, but another choice of orbitals often changes a share by 10 to 60% of itself, and typically moves a centre by 0.1 eV, or by 0.3 for an early metal's d and 0.7 for a metal's p."}, "notes": ["Our DFT code projects the states on free atoms' orbitals, made orthogonal by Löwdin's method, and our own script averages over energy, so counts and shares are approximate.", "A shell's centre is the mean energy of the middle 80% of its filled states, over all its element's atoms, and its marks are the means around their 10% and 90% points. Its count includes its share of the bonds, so a formally empty shell has one too.", "Energies are from the valence-band top, and states are counted down to −12 eV, or −17 for Cm 6d and Cl 3p. A shell may have gaps between its marks, so its centre is a mean and needn't be a level. Weight in a distant band can pull a mark far out, and the centre too.", "In reality the 5f states of Cm are much changed by spin–orbit coupling and by correlation, which are left out, so their figures are only a rough guide.", "The shares of the highest filled and the lowest empty state are means over any states that are degenerate with them. Those within 0.3 eV can differ, since a flatter band nearby can outweigh that state.", "The rest of the states lies in shells that aren't named, such as most elements' outer s, or in no orbital, as between the atoms. Most metals' empty p shells aren't projected on, so their neighbours' counts and shares take in part of that weight.", "The d shell of Cm is wide enough to take in part of the neighbours' states, so its weight in the filled states can be too high.", "The remaining notes are on the crystal's structure and ground state.", "Nearly all the compounds of Cm from which the hull is built are copies of like elements' compounds, so a missing competing phase is likelier than usual.", "The gap in r²SCAN+rVV10 is typically 20 to 30% too narrow, by our tests.", "r²SCAN+rVV10 can choose the wrong magnetic order, or give one to a crystal that really has none."], "structure": {"cell": {"a": 3.795, "c": 9.836}, "sites": [["Cm", "2d", "1/3", "2/3", 0.1675], ["H", "2c", 0, 0, 0.1434], ["H", "2d", "1/3", "2/3", 0.9377], ["Cl", "2d", "1/3", "2/3", 0.65]], "relaxed_in": "r²SCAN+rVV10", "starting_structure": "a guess, made by putting other elements into another crystal's structure, with its cell estimated from like compounds, by learned potentials and a fit to DFT's volumes"}, "values": {"filled_shells": {"Cm 6d": {"electrons_per_atom": 1.9, "centre_eV": null, "lower_mark_eV": null, "upper_mark_eV": -1.9}, "Cm 5f": {"electrons_per_atom": 7.1, "centre_eV": -2.74, "lower_mark_eV": -3.6, "upper_mark_eV": -2.1}, "H 1s": {"electrons_per_atom": 1.1, "centre_eV": -3.52, "lower_mark_eV": -5.8, "upper_mark_eV": -1.8}, "Cl 3p": {"electrons_per_atom": 5.3, "centre_eV": -3.89, "lower_mark_eV": -5.0, "upper_mark_eV": -2.7}}, "shares_within_0.3_eV_of_the_valence_band_top_percent": {"H 1s": 50, "Cm 5f": 36, "Cm 6d": 9, "Cl 3p": 2, "the rest": 4}, "shares_within_0.3_eV_of_the_conduction_band_bottom_percent": {"Cm 5f": 69, "Cm 6d": 24, "Cl 3p": 2, "H 1s": 1, "the rest": 3}, "shares_of_the_highest_filled_state_percent": {"H 1s": 53, "Cm 5f": 39, "Cm 6d": 3, "the rest": 5}, "shares_of_the_lowest_empty_state_percent": {"Cm 5f": 57, "Cm 6d": 33, "Cl 3p": 5, "H 1s": 1, "the rest": 4}}, "ground_state": {"method": "r²SCAN+rVV10", "program": "our DFT code", "energy_above_hull_meV_per_atom": 0, "magnetic_order": "antiferromagnetic"}, "notes_on_the_results": {"notes": ["Part of Cm 6d lies far down, among the s bands, which pull its lower mark down to −8.7 eV, and can pull its centre too, which comes out at −3.78 eV, so neither is given as a value."]}, "run_times": {"this_property": ["Our DFT code, r²SCAN+rVV10 single point with density of states (16 atoms, 196 k-points, 2,025-point k-mesh for the density of states, spin-polarised): 87 s on 16 vCPUs (Intel Xeon)."]}}